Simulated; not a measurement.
{"series": "Diffusion of Ni in place of Si, with one Si vacancy, along grain boundaries of MoSi2 (C11b)", "what_changes": "the boundary", "about": "These values are gathered from the members' own records, and the series may have further members that aren't given here. A pair of members is compared in the methods that have both. The methods disagree on it if two put it in opposite orders, each by more than any stated margin, and it's otherwise too close to tell if one is within that margin. Signs are counted likewise. A percentage is null where the mean size is within the margin. Agreement between methods doesn't show that they're right.", "quantities": [{"quantity": "migration barrier in the easiest direction, in eV", "methods_and_checks": ["r²SCAN forms and saddles in the DFT code, from a learned potential's search, with the other methods as single points on those structures, scaled to their own lattices. They're at 0 K, with one defect in a small periodic cell. Each migration barrier counts from the lowest state in its own cell, so a boundary that binds the mover can have a higher one than the crystal and still carry more. A migration barrier leaves out the cost of forming the defect. Antisites weren't sought beside a guest, while one of the host's own defects stands for any small group that was found with that atom less or more. Too few measurements could be compared to pass or fail our migration barriers in conducting compounds. The mean error of r²SCAN was 1.56 eV for 3 loosely measured activation energies of guests in films of TiN (205% of their size, with all of ours too high). Such measurements disagree widely, and a film may have open gaps between its grains."], "members": [{"member": "(211) twin boundary", "r²SCAN": 2.25, "PBEsol": 2.01, "RPBE": 1.91}, {"member": "(112)[1-10] symmetric tilt boundary", "r²SCAN": 1.67, "PBEsol": 1.82, "RPBE": 1.58}, {"member": "(114)[1-10] symmetric tilt boundary", "r²SCAN": 1.85, "PBEsol": 1.74, "RPBE": 1.65}], "agreement": {"margin": 0.05, "all methods": {"on_each_member's_sign": {"agree": 3, "disagree": 0}, "on_each_pair's_order": {"agree": 2, "disagree": 1}}, "PBEsol against r²SCAN": {"on_each_member's_sign": {"agree": 3, "disagree": 0}, "on_each_pair's_order": {"agree": 2, "disagree": 1}, "mean_difference": -0.0667, "mean_absolute_difference_as_percent_of_the_mean_size": 8.7, "mean_absolute_difference_in_changes_between_members_as_percent_of_their_mean_size": 67.2}, "RPBE against r²SCAN": {"on_each_member's_sign": {"agree": 3, "disagree": 0}, "on_each_pair's_order": {"agree": 3, "disagree": 0}, "mean_difference": -0.21, "mean_absolute_difference_as_percent_of_the_mean_size": 10.9, "mean_absolute_difference_in_changes_between_members_as_percent_of_their_mean_size": 43.1}}}, {"quantity": "segregation energy of the lowest state, in eV (negative where it's bound)", "methods_and_checks": [{"for": ["(211) twin boundary", "(114)[1-10] symmetric tilt boundary"], "about": "r²SCAN forms and saddles in the DFT code, from a learned potential's search, with the other methods as single points on those structures, scaled to their own lattices. They're at 0 K, with one defect in a small periodic cell. Each migration barrier counts from the lowest state in its own cell, so a boundary that binds the mover can have a higher one than the crystal and still carry more. A migration barrier leaves out the cost of forming the defect. Antisites weren't sought beside a guest, while one of the host's own defects stands for any small group that was found with that atom less or more. Too few measurements could be compared to pass or fail our migration barriers in conducting compounds. The mean error of r²SCAN was 1.56 eV for 3 loosely measured activation energies of guests in films of TiN (205% of their size, with all of ours too high). Such measurements disagree widely, and a film may have open gaps between its grains. The perfect crystal's energy, from which a segregation energy counts, is corrected to a cell of 432 sites, by a method's own change there, or else by that of r²SCAN (or RPBE, for RPBE+D4). In MoSi2 and WSi2 a defect's energy can converge slowly with the cell's size. So a weak binding's sign may differ at a lower coverage. "}, {"for": ["(112)[1-10] symmetric tilt boundary"], "about": "r²SCAN forms and saddles in the DFT code, from a learned potential's search, with the other methods as single points on those structures, scaled to their own lattices. They're at 0 K, with one defect in a small periodic cell. Each migration barrier counts from the lowest state in its own cell, so a boundary that binds the mover can have a higher one than the crystal and still carry more. A migration barrier leaves out the cost of forming the defect. Antisites weren't sought beside a guest, while one of the host's own defects stands for any small group that was found with that atom less or more. Too few measurements could be compared to pass or fail our migration barriers in conducting compounds. The mean error of r²SCAN was 1.56 eV for 3 loosely measured activation energies of guests in films of TiN (205% of their size, with all of ours too high). Such measurements disagree widely, and a film may have open gaps between its grains. In MoSi2 and WSi2 a defect's energy can converge slowly with the cell's size. So a weak binding's sign may differ at a lower coverage. For Si sites at this twin the two cells' errors mostly cancel, so the perfect crystal's usual cell is kept. "}], "members": [{"member": "(211) twin boundary", "r²SCAN": -2.71, "PBEsol": -2.66, "RPBE": -2.36}, {"member": "(112)[1-10] symmetric tilt boundary", "r²SCAN": -2.58, "PBEsol": -2.7, "RPBE": -2.37}, {"member": "(114)[1-10] symmetric tilt boundary", "r²SCAN": -4.79, "PBEsol": -4.86, "RPBE": -4.4}], "agreement": {"margin": 0.05, "all methods": {"on_each_member's_sign": {"agree": 3, "disagree": 0}, "on_each_pair's_order": {"agree": 2, "disagree": 0, "too_close_to_tell": 1}}, "PBEsol against r²SCAN": {"on_each_member's_sign": {"agree": 3, "disagree": 0}, "on_each_pair's_order": {"agree": 2, "disagree": 0, "too_close_to_tell": 1}, "mean_difference": -0.0467, "mean_absolute_difference_as_percent_of_the_mean_size": 2.4, "mean_absolute_difference_in_changes_between_members_as_percent_of_their_mean_size": 7.7}, "RPBE against r²SCAN": {"on_each_member's_sign": {"agree": 3, "disagree": 0}, "on_each_pair's_order": {"agree": 2, "disagree": 0, "too_close_to_tell": 1}, "mean_difference": 0.317, "mean_absolute_difference_as_percent_of_the_mean_size": 9.4, "mean_absolute_difference_in_changes_between_members_as_percent_of_their_mean_size": 8.1}}}, {"quantity": "migration barrier in the easiest direction less the perfect crystal's, in eV", "methods_and_checks": ["r²SCAN forms and saddles in the DFT code, from a learned potential's search, with the other methods as single points on those structures, scaled to their own lattices. They're at 0 K, with one defect in a small periodic cell. Each migration barrier counts from the lowest state in its own cell, so a boundary that binds the mover can have a higher one than the crystal and still carry more. A migration barrier leaves out the cost of forming the defect. Antisites weren't sought beside a guest, while one of the host's own defects stands for any small group that was found with that atom less or more. Too few measurements could be compared to pass or fail our migration barriers in conducting compounds. The mean error of r²SCAN was 1.56 eV for 3 loosely measured activation energies of guests in films of TiN (205% of their size, with all of ours too high). Such measurements disagree widely, and a film may have open gaps between its grains."], "members": [{"member": "(211) twin boundary", "r²SCAN": 1.74, "PBEsol": 1.57, "RPBE": 1.49}, {"member": "(112)[1-10] symmetric tilt boundary", "r²SCAN": 1.16, "PBEsol": 1.38, "RPBE": 1.17}, {"member": "(114)[1-10] symmetric tilt boundary", "r²SCAN": 1.34, "PBEsol": 1.3, "RPBE": 1.24}], "agreement": {"margin": 0.05, "all methods": {"on_each_member's_sign": {"agree": 3, "disagree": 0}, "on_each_pair's_order": {"agree": 2, "disagree": 1}}, "PBEsol against r²SCAN": {"on_each_member's_sign": {"agree": 3, "disagree": 0}, "on_each_pair's_order": {"agree": 2, "disagree": 1}, "mean_difference": 0.00333, "mean_absolute_difference_as_percent_of_the_mean_size": 10.1, "mean_absolute_difference_in_changes_between_members_as_percent_of_their_mean_size": 67.2}, "RPBE against r²SCAN": {"on_each_member's_sign": {"agree": 3, "disagree": 0}, "on_each_pair's_order": {"agree": 3, "disagree": 0}, "mean_difference": -0.113, "mean_absolute_difference_as_percent_of_the_mean_size": 8.5, "mean_absolute_difference_in_changes_between_members_as_percent_of_their_mean_size": 44.8}}}, {"quantity": "activation energy of that mover's dilute flux in the easiest direction less the perfect crystal's, in eV (with the segregation energy counted)", "methods_and_checks": [{"for": ["(112)[1-10] symmetric tilt boundary"], "about": "r²SCAN forms and saddles in the DFT code, from a learned potential's search, with the other methods as single points on those structures, scaled to their own lattices. They're at 0 K, with one defect in a small periodic cell. Each migration barrier counts from the lowest state in its own cell, so a boundary that binds the mover can have a higher one than the crystal and still carry more. A migration barrier leaves out the cost of forming the defect. Antisites weren't sought beside a guest, while one of the host's own defects stands for any small group that was found with that atom less or more. Too few measurements could be compared to pass or fail our migration barriers in conducting compounds. The mean error of r²SCAN was 1.56 eV for 3 loosely measured activation energies of guests in films of TiN (205% of their size, with all of ours too high). Such measurements disagree widely, and a film may have open gaps between its grains. In MoSi2 and WSi2 a defect's energy can converge slowly with the cell's size. So a weak binding's sign may differ at a lower coverage. For Si sites at this twin the two cells' errors mostly cancel, so the perfect crystal's usual cell is kept. "}, {"for": ["(114)[1-10] symmetric tilt boundary"], "about": "r²SCAN forms and saddles in the DFT code, from a learned potential's search, with the other methods as single points on those structures, scaled to their own lattices. They're at 0 K, with one defect in a small periodic cell. Each migration barrier counts from the lowest state in its own cell, so a boundary that binds the mover can have a higher one than the crystal and still carry more. A migration barrier leaves out the cost of forming the defect. Antisites weren't sought beside a guest, while one of the host's own defects stands for any small group that was found with that atom less or more. Too few measurements could be compared to pass or fail our migration barriers in conducting compounds. The mean error of r²SCAN was 1.56 eV for 3 loosely measured activation energies of guests in films of TiN (205% of their size, with all of ours too high). Such measurements disagree widely, and a film may have open gaps between its grains. The perfect crystal's energy, from which a segregation energy counts, is corrected to a cell of 432 sites, by a method's own change there, or else by that of r²SCAN (or RPBE, for RPBE+D4). In MoSi2 and WSi2 a defect's energy can converge slowly with the cell's size. So a weak binding's sign may differ at a lower coverage. "}], "members": [{"member": "(112)[1-10] symmetric tilt boundary", "r²SCAN": -1.42, "PBEsol": -1.33, "RPBE": -1.2}, {"member": "(114)[1-10] symmetric tilt boundary", "r²SCAN": -3.45, "PBEsol": -3.56, "RPBE": -3.16}], "agreement": {"margin": 0.05, "all methods": {"on_each_member's_sign": {"agree": 2, "disagree": 0}, "on_each_pair's_order": {"agree": 1, "disagree": 0}}, "PBEsol against r²SCAN": {"on_each_member's_sign": {"agree": 2, "disagree": 0}, "on_each_pair's_order": {"agree": 1, "disagree": 0}, "mean_difference": -0.01, "mean_absolute_difference_as_percent_of_the_mean_size": 4.1, "mean_absolute_difference_in_changes_between_members_as_percent_of_their_mean_size": 9.9}, "RPBE against r²SCAN": {"on_each_member's_sign": {"agree": 2, "disagree": 0}, "on_each_pair's_order": {"agree": 1, "disagree": 0}, "mean_difference": 0.255, "mean_absolute_difference_as_percent_of_the_mean_size": 10.5, "mean_absolute_difference_in_changes_between_members_as_percent_of_their_mean_size": 3.4}}}]}